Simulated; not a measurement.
{"series": "Local modes of F on a site of O paired with another defect, in hafnon, HfSiO₄", "what_changes": "the partner, with the pair's charge", "about": "These values are gathered from the members' own records, and the series may have further members that aren't given here. A pair of members is compared in the methods that have both. The methods disagree on it if two put it in opposite orders, each by more than any stated margin, and it's otherwise too close to tell if one is within that margin. Signs are counted likewise. A percentage is null where the mean size is within the margin. Agreement between methods doesn't show that they're right.", "quantities": [{"quantity": "the harmonic wavenumber of the highest local vibrational mode of the defect's light atoms and their neighbours, in cm⁻¹", "methods_and_checks": ["Plane-wave PAW DFT in VASP, by finite displacements, in cells of 64 to 224 sites. Each method relaxes the defect itself, on one fixed lattice. A mode counts as local only outside the host's phonon bands, so a defect with none may still vibrate faster than one whose mode lies in a gap between them. Another method's value is for the mode that is highest in r²SCAN, though it may not be that method's own highest. It's r²SCAN's value times their ratio, which may be from a smaller cell or fewer k-points. A small v is a vacancy. For modes of heavier atoms, r²SCAN passed a check against 45 measured lines in semiconductors, with none in an oxide. It found no mode for one. Its harmonic values of the rest were 2.0% off on average and 9% at worst, and its changes between defects in one host were 8% off, with the right sign in 269 of the 270 that were over 3%. HSE06 was about 2% off, and PBEsol and RPBE 3 to 4% too low."], "members": [{"member": "F_O–v_Hf(-1)", "note": "In r²SCAN it lies in the gap between the host's phonon bands, from 681 to 877 cm⁻¹. The light atom with the largest share is F (52%), which is nearest to Si at 1.61 Å and Hf at 2.45 Å. The defect has another mode, which lies higher and above the bands, but has no value here.", "r²SCAN": 833.0, "HSE06": 843.0, "PBEsol": 810.0, "RPBE": 814.0}, {"member": "F_O–v_Hf(-3)", "note": "In r²SCAN it lies in the gap between the host's phonon bands, from 681 to 877 cm⁻¹. The light atom with the largest share is F (53%), which is nearest to Si at 1.62 Å and Hf at 2.43 Å.", "r²SCAN": 827.0, "HSE06": 838.0, "PBEsol": 806.0, "RPBE": 812.0}, {"member": "F_O–v_O(+1)", "note": "In r²SCAN no such mode was found."}, {"member": "F_O–v_O(+3)", "note": "In r²SCAN no such mode was found."}, {"member": "F_O–v_O(-1)", "note": "In r²SCAN no such mode was found."}, {"member": "F_O–v_O(-2)", "note": "In r²SCAN no such mode was found."}, {"member": "F_O–v_Si(-3)", "note": "In r²SCAN no such mode was found."}, {"member": "F_O–Si_Hf(-1)", "note": "In r²SCAN it lies in the gap between the host's phonon bands, from 681 to 877 cm⁻¹. The light atom with the largest share is F (54%), which is nearest to Si at 1.61 Å and Hf at 2.36 Å.", "r²SCAN": 831.0, "HSE06": 837.0, "PBEsol": 796.0, "RPBE": 808.0}, {"member": "F_O–Si_Hf(0)", "note": "In r²SCAN it lies in the gap between the host's phonon bands, from 681 to 877 cm⁻¹. The light atom with the largest share is F (53%), which is nearest to Si at 1.62 Å and Hf at 2.40 Å.", "r²SCAN": 815.0, "HSE06": 825.0, "PBEsol": 787.0, "RPBE": 797.0}, {"member": "F_O–Ti_Hf(+1)", "note": "In r²SCAN it lies in the gap between the host's phonon bands, from 681 to 877 cm⁻¹. The light atom with the largest share is F (53%), which is nearest to Si at 1.65 Å and Hf at 2.22 Å.", "r²SCAN": 741.0, "HSE06": 747.0, "PBEsol": 724.0, "RPBE": 731.0}, {"member": "F_O–Ti_Hf(-1)", "note": "In r²SCAN it lies in the gap between the host's phonon bands, from 681 to 877 cm⁻¹. The light atom with the largest share is F (54%), which is nearest to Si at 1.64 Å and Hf at 2.22 Å.", "r²SCAN": 757.0, "HSE06": 760.0, "PBEsol": 736.0, "RPBE": 745.0}, {"member": "F_O–Ti_Hf(0)", "note": "In r²SCAN it lies in the gap between the host's phonon bands, from 681 to 877 cm⁻¹. The light atom with the largest share is F (55%), which is nearest to Si at 1.64 Å and Hf at 2.22 Å.", "r²SCAN": 755.0, "HSE06": 757.0, "PBEsol": 740.0, "RPBE": 748.0}, {"member": "F_O–Y_Hf(0)", "note": "In r²SCAN it lies in the gap between the host's phonon bands, from 681 to 877 cm⁻¹. The light atom with the largest share is F (59%), which is nearest to Si at 1.65 Å and Y at 2.30 Å.", "r²SCAN": 757.0, "HSE06": 760.0, "PBEsol": 734.0, "RPBE": 746.0}, {"member": "F_O–La_Hf(0)", "note": "In r²SCAN it lies in the gap between the host's phonon bands, from 681 to 877 cm⁻¹. The light atom with the largest share is F (63%), which is nearest to Si at 1.64 Å and La at 2.38 Å.", "r²SCAN": 784.0, "HSE06": 788.0, "PBEsol": 757.0, "RPBE": 772.0}], "agreement": {"margin": 10.0, "all methods": {"on_each_member's_sign": {"agree": 9, "disagree": 0}, "on_each_pair's_order": {"agree": 27, "disagree": 0, "too_close_to_tell": 9}}, "HSE06 against r²SCAN": {"on_each_member's_sign": {"agree": 9, "disagree": 0}, "on_each_pair's_order": {"agree": 29, "disagree": 0, "too_close_to_tell": 7}, "mean_difference": 6.11, "mean_absolute_difference_as_percent_of_the_mean_size": 0.8, "mean_absolute_difference_in_changes_between_members_as_percent_of_their_mean_size": 9.2}, "PBEsol against r²SCAN": {"on_each_member's_sign": {"agree": 9, "disagree": 0}, "on_each_pair's_order": {"agree": 28, "disagree": 0, "too_close_to_tell": 8}, "mean_difference": -23.3, "mean_absolute_difference_as_percent_of_the_mean_size": 3.0, "mean_absolute_difference_in_changes_between_members_as_percent_of_their_mean_size": 16.0}, "RPBE against r²SCAN": {"on_each_member's_sign": {"agree": 9, "disagree": 0}, "on_each_pair's_order": {"agree": 30, "disagree": 0, "too_close_to_tell": 6}, "mean_difference": -14.1, "mean_absolute_difference_as_percent_of_the_mean_size": 1.8, "mean_absolute_difference_in_changes_between_members_as_percent_of_their_mean_size": 13.6}}}]}